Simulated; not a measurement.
{"formula": "LaPtAl4Ge2", "space_group": "R-3m", "property": "plasma frequency and Fermi velocity", "method": {"name": "r²SCAN", "program": "The DFT code and BoltzTraP2 26.3.1", "known_error": "In our tests on 28 metals, its plasma frequencies missed the measured ones by 13% in the median and were mostly too high, most of all in the magnets Fe and FeSn, at 1.7 and 2.6 times the measured."}, "notes": ["BoltzTraP2 interpolated the bands from 438 irreducible k-points. The sums over the Fermi surface are at 300 K, without spin–orbit coupling. The plasma frequency is Drude's, unscreened. All electrons are taken to have one mean free path λ, which isn't calculated. Correlations that make electrons heavier are left out."], "structure": {"cell": {"a": 4.201, "c": 32.155}, "sites": [["La", "3a", 0, 0, 0], ["Pt", "3b", 0, 0, 0.5], ["Al", "6c", 0, 0, 0.19], ["Al", "6c", 0, 0, 0.4217], ["Ge", "6c", 0, 0, 0.2738]], "relaxed_in": "r²SCAN", "starting_structure": "a guess, made by putting other elements into another crystal's structure, and relaxing or resizing it with learned potentials"}, "values": {"plasma_frequency_eV": 3.4, "rms_fermi_velocity_1e5_m_per_s": 7.06, "resistivity_times_mean_free_path_1e-16_ohm_m2": 31.9, "lowest_plasma_frequency_eV": 2.33, "highest_plasma_frequency_eV": 3.83, "resistivity_times_mean_free_path_along_best_axis_1e-16_ohm_m2": 25.3, "resistivity_times_mean_free_path_along_worst_axis_1e-16_ohm_m2": 66.7}, "ground_state": {"method": "r²SCAN", "program": "dft", "energy_above_hull_meV_per_atom": 0, "magnetic_order": "none"}, "notes_on_the_results": {"notes": ["The plasma frequency is 3.83 eV in the ab plane and 2.33 along c, with a root mean square of 3.40. On their own k-mesh, these sums have 0.18 states per eV and atom at the Fermi level.", "The resistivity times λ is 25.3 × 10⁻¹⁶ Ω m² in the ab plane and 66.7 along c, with a harmonic mean of 31.9."]}, "run_times": {"this_property": ["r²SCAN single point with band energies, 2 runs (8 atoms, 338 k-points): 12 s (bands at 66 k-points) and 18 s (bands at 130 k-points) on 4 vCPUs (AMD EPYC).", "r²SCAN single point with band energies, 3 runs (8 atoms, 338 k-points): from 10 s (bands at 320 k-points) to 16 s (bands at 438 k-points) on 16 vCPUs (AMD EPYC), summing to 39 s.", "BoltzTraP2, band interpolation and Boltzmann transport, 3 runs (8 atoms, 4 bands): from 9 s (66 irreducible k-points) to 10 s (438 irreducible k-points) on 4 vCPUs (AMD EPYC), summing to 28 s.", "Together these used 14 vCPU-minutes."]}}